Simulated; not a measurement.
{"material": "P6₃/mmc Nb₄AlC₃(0001) on P31c Si₃N₄(10-10)", "family": "metals on semiconductors and insulators", "design": {"substrate": "Si3N4 P31c", "film": "Nb4AlC3", "fit": 1}, "method": "One abrupt interface between two stoichiometric slabs in vacuum, at 0 K, with the film strained to the substrate. Indices are on the axes of each space group's standard setting. Each crystal was relaxed beforehand in r²SCAN+rVV10 in VASP. The learned potential PET-MAD ranked its faces and endings, and with D3 chose the arrangement, and but for magnetic metals and some other magnets set the film's thinning and inner displacements and each slab's far face, which DFT holds as they are. r²SCAN+rVV10 in our DFT code (PAW, 480 eV, dipole correction) relaxed up to 6 Å on each side of the interface, and the same atoms of each slab alone, for up to three pairs of endings. The values are those of the pair with the highest work of separation less the cost of its two cuts, which is the potential's less what the bare slabs gain in DFT. Band edges are those of the unstrained bulk crystals in HSE06, plus any spin–orbit shift from r²SCAN in VASP, lined up by the atoms' potentials in each slab's middle, and followed to the interface along any field there.", "check_against_measurements": {"summary": "The barriers were compared with published measurements on 249 pairs, whatever face was measured and with a pair's two barriers related by its measured gap, and were 0.45 eV off for electrons and 0.53 for holes (root mean square), with the largest misses on wide gaps. Their differences between two substrates under one metal beat predicting none, though for electrons only narrowly without the gaps of over 5 eV, but those between two metals on one substrate didn't: they were 0.44 eV off against 0.38, though 70% of those measured at 0.2 eV or more had the right sign. The works were compared with those of 62 pairs, mostly from liquid drops on ceramics or glass and then raised by 28% (the median by which the solid metals' calculated surface energies exceed their liquids' measured surface tensions), and were 0.76 J/m² too high on average, most of all on nitrides, SiC and diamond, and their differences were worse than predicting none (1.04 against 0.54 J/m²). The dipole is unchecked. Where two metals' barriers were calculated to differ by 0.65 eV or more, the measured difference was typically a third of that, so a ranking of metals is the calculation's, and may not hold in real contacts. The 25 electron barriers that were calculated at 0.6 eV or less, with 1.5 eV or more for holes, were 0.5 eV too low on average. About a fifth of the library was added after this comparison: most of its magnets, ordered alloys and semimetals, every crystal of over 24 atoms, and those with Pr, Nd or a noble gas. Eleven electron barriers with those metals, seven of them Cr's, were then 0.77 eV off, or 0.43 without Cr on BN, which was 2.2 eV too low. Three more were stopped unfinished.", "properties": {"electron barrier": {"bar": "missed, with an error in a change of substrate of 0.63 eV, against a bar of 0.40 and 1.31 for predicting no change", "least_change_taken_as_resolved": "0.65 eV"}, "hole barrier": {"bar": "missed, with an error in a change of substrate of 0.80 eV, against a bar of 0.40 and 1.71 for predicting no change", "least_change_taken_as_resolved": "0.8 eV"}}, "failed": {"a barrier's change between two metals on one substrate": "an error of 0.44 eV, against a bar of 0.40 and 0.38 for predicting no change", "work of separation": "an error in a change of 1.04 J/m², against a bar of 0.45 and 0.54 for predicting no change"}}, "known_limit": "Against measurements of liquid metals on crystals with a gap, this method's works of separation did worse than predicting no change. They are those of ideal, clean faces, and can be many times the measured ones, above all on diamond, SiC and nitrides.", "warnings": ["Only those faces of Si₃N₄ that have small cells were tried, so it may have one of lower energy.", "Nothing tests how far the two crystals would react in time, or whether this interface could be grown. Other faces, endings or oxygen contents can give very different values."], "caution": "Some of these results are doubtful; see the notes after them.", "substrate": {"formula": "Si3N4", "space_group": "P31c", "lattice_lengths_A": [7.744, 7.744, 5.614], "face": "(10-10)", "cells_in_the_ending": 1, "outer_planes_before_relaxing": "N₂, Si₂N at 0.5 Å, Si at 1.1 Å, Si at 1.7 Å (the cut goes through a plane of N₄, and leaves it partly filled, with N₂)", "on_the_relaxed_bare_face": "each element's outermost atom lies at a depth of 0.0 Å for N and 0.7 Å for Si", "hse06_gap_eV": 6.14, "r2scan_rvv10_gap_without_spin_orbit_coupling_eV": 5.31, "spin_orbit_coupling_included": false, "bare_ionisation_energy_eV": 8.44, "bare_electron_affinity_eV": 2.3}, "film": {"formula": "Nb4AlC3", "space_group": "P6_3/mmc", "lattice_lengths_A": [3.135, 3.135, 24.262], "face": "(0001)", "cells_in_the_ending": 1, "outer_planes_before_relaxing": "Nb, C at 1.2 Å, Nb at 2.5 Å", "on_the_relaxed_bare_face": "each element's outermost atom lies at a depth of 0.0 Å for Nb, 1.1 Å for C and 9.7 Å for Al", "note": "The lattice lengths are the unstrained crystal's, and the bare levels the strained film's.", "bare_work_function_eV": 4.58}, "fit": "10 cells of Nb₄AlC₃(0001) on 2 of Si₃N₄(10-10), with [1-100] along [0001], in 86.9 Å² and 248 atoms; the film is strained by +3.4% and −1.2% in the plane and −0.7% along its normal", "values": {"electron_barrier_eV": 3.74, "hole_barrier_eV": 2.4, "work_of_separation_J_per_m2": 3.36, "shortest_distance_across_A": 2.05, "interface_dipole_eV": -1.46}, "standard_errors": {}, "definitions": {"electron_barrier_eV": "The substrate's conduction edge less the Fermi level.", "hole_barrier_eV": "The Fermi level less the substrate's valence edge.", "work_of_separation_J_per_m2": "The energy to part the interface into two relaxed slabs, with the film still strained.", "shortest_distance_across_A": "The shortest distance between an atom of the substrate and one of the film.", "interface_dipole_eV": "How far joining raises the film's levels against the substrate's, from where a common vacuum level puts them."}, "search": ["the learned potential PET-MAD, with D3's dispersion, relaxed 64 placings of 4 pairs of endings, and has a work of separation of 3.51 J/m² for this one", "Si₃N₄ ends, before relaxing and in one cell of its face, in N₂, Si₂N at 0.5 Å, Si at 1.1 Å, Si at 1.7 Å (the cut goes through a plane of N₄, and leaves it partly filled, with N₂)", "Nb₄AlC₃ ends, before relaxing and in one cell of its face, in Nb, C at 1.2 Å, Nb at 2.5 Å"], "other_endings": ["in the same DFT with Nb₄AlC₃ ending in Al, Nb at 2.3 Å, which ranks 0.16 J/m² behind: electron barrier 3.91 eV, hole barrier 2.24 eV, dipole −1.87 eV and work of separation 3.26 J/m², with a bare work function of 4.33 eV for Nb₄AlC₃ and Al–N nearest across (its joined cell's furthest atom, of Al, moved 1.30 Å; less sure, for a rearranged joined cell and a rearranged bare slab)", "in the same DFT with Si₃N₄ ending in Si, SiN at 0.7 Å, N₄ at 1.2 Å, Si at 1.7 Å (the cut goes through a plane of Si₂, and leaves it partly filled, with Si), which ranks 0.64 J/m² behind: electron barrier 3.75 eV, hole barrier 2.39 eV, dipole +0.31 eV and work of separation 2.49 J/m², with a bare ionisation energy of 6.66 eV for Si₃N₄ and Nb–N nearest across (its joined cell's furthest atom, of Si, moved 1.06 Å; less sure, for states deep in a bare slab's gap)"], "bonding": "shortest distance across 2.05 Å (Nb–N, the film's atom first); contacts within 1.17 times their covalent radii and 0.7 Å of both atoms' shortest: Nb–N 16.1 per nm² at 2.05–2.53 Å, Nb–Si 8.1 per nm² at 2.47–3.07 Å", "structure": {"cell_A": [[5.614, 0.0, 0.0], [0.0, 15.488, 0.0], [0.0, 0.0, 44.8]], "symbols": "N N N Si Si Si Si N N N N N Si Si Si Si N N N N N Si Si Si Si N N N N N N Si Si Si Si N N N N N Si Si Si Si N N N N N Si Si Si Si N N N N N N Si Si Si Si N N N N N Si Si Si Si N N N N N Si Si Si Si N N N N N N Si Si Si Si N N N N N Si Si Si Si N N N N N Si Si Si Si N N N N N N Si Si Si Si N N N N N Si Si Si Si N N N N N Si Si Si Si N N N N N N Si Si Si Si N N N N N Si Si Si Si N N N N N Si Si Si Si N N N Al Nb C Nb C Nb C Nb Al Nb C Nb C Nb C Nb Al Nb C Nb C Nb C Nb Al Nb C Nb C Nb C Nb Al Nb C Nb C Nb C Nb Al Nb C Nb C Nb C Nb Al Nb C Nb C Nb C Nb Al Nb C Nb C Nb C Nb Al Nb C Nb C Nb C Nb Al Nb C Nb C Nb C Nb", "substrate_atoms": 168, "positions_from_the_learned_potential_A": [[2.78, 3.97, 7.18], [0.84, 6.24, 6.6], [1.52, 1.29, 6.78], [0.68, 0.01, 7.29], [1.84, 5.33, 7.48], [1.75, 2.57, 7.79], [4.16, 3.57, 8.45], [0.14, 2.8, 8.68], [3.02, 2.41, 8.99], [5.45, 0.0, 8.83], [1.54, 5.55, 9.15], [4.27, 5.07, 9.35], [5.6, 6.18, 9.61], [5.58, 1.43, 9.87], [2.8, 5.23, 10.27], [2.79, 2.24, 10.64], [1.44, 1.18, 10.85], [4.35, 1.65, 11.13], [2.49, 3.85, 11.24], [0.18, 6.54, 11.29], [2.99, 6.52, 11.39], [1.59, 7.45, 11.75], [4.45, 6.43, 12.34], [4.45, 1.63, 12.88], [2.81, 4.09, 12.91], [4.34, 4.9, 13.15], [3.02, 2.45, 13.44], [1.64, 7.74, 13.46], [4.45, 7.74, 13.46], [0.22, 2.45, 13.48], [1.53, 4.9, 13.76], [5.61, 4.09, 14.01], [1.64, 1.63, 14.03], [1.64, 6.43, 14.58], [4.45, 7.43, 15.16], [0.22, 6.5, 15.57], [3.02, 6.54, 15.59], [5.3, 3.87, 15.69], [1.53, 1.69, 15.77], [4.34, 1.16, 16.07], [5.61, 2.3, 16.34], [5.61, 5.22, 16.73], [2.81, 1.35, 16.89], [2.81, 6.17, 17.28], [1.53, 5.03, 17.55], [4.34, 5.56, 17.85], [2.49, 7.74, 17.93], [0.22, 2.66, 18.03], [3.02, 2.63, 18.05], [1.64, 3.56, 18.46], [4.45, 2.56, 19.04], [4.45, 5.5, 19.58], [2.81, 0.22, 19.61], [4.34, 1.03, 19.86], [3.02, 6.32, 20.14], [1.64, 3.87, 20.16], [4.45, 3.87, 20.16], [0.22, 6.32, 20.18], [1.53, 1.03, 20.47], [5.61, 0.22, 20.71], [1.64, 5.5, 20.74], [1.64, 2.56, 21.26], [4.45, 3.56, 21.85], [0.23, 2.63, 22.26], [3.02, 2.67, 22.29], [5.29, 15.49, 22.4], [1.49, 5.51, 22.46], [4.33, 5.03, 22.77], [5.61, 6.17, 23.04], [0.03, 1.35, 23.4], [2.78, 5.23, 23.56], [2.78, 2.29, 23.96], [1.52, 1.15, 24.29], [4.36, 1.76, 24.49], [2.48, 3.87, 24.63], [0.19, 6.53, 24.74], [2.97, 6.56, 24.6], [1.61, 7.39, 25.32], [4.34, 6.52, 25.64], [4.63, 1.7, 26.16], [2.8, 4.09, 26.29], [4.08, 5.19, 26.7], [3.24, 2.47, 26.96], [4.31, 0.11, 26.86], [2.78, 11.72, 7.18], [0.84, 13.99, 6.6], [1.52, 9.03, 6.78], [0.68, 7.75, 7.29], [1.84, 13.07, 7.48], [1.75, 10.31, 7.79], [4.16, 11.32, 8.45], [0.14, 10.54, 8.68], [3.02, 10.15, 8.99], [5.45, 7.74, 8.83], [1.54, 13.3, 9.15], [4.27, 12.81, 9.35], [5.6, 13.92, 9.61], [5.58, 9.18, 9.87], [2.8, 12.98, 10.27], [2.79, 9.98, 10.64], [1.44, 8.93, 10.85], [4.35, 9.4, 11.13], [2.49, 11.59, 11.24], [0.18, 14.29, 11.29], [2.99, 14.26, 11.39], [1.59, 15.2, 11.75], [4.45, 14.17, 12.34], [4.45, 9.37, 12.88], [2.81, 11.84, 12.91], [4.34, 12.64, 13.15], [3.02, 10.2, 13.44], [1.64, 15.49, 13.46], [4.45, 15.49, 13.46], [0.22, 10.2, 13.48], [1.53, 12.64, 13.76], [5.61, 11.84, 14.01], [1.64, 9.37, 14.03], [1.64, 14.17, 14.58], [4.45, 15.17, 15.16], [0.22, 14.24, 15.57], [3.02, 14.28, 15.59], [5.3, 11.62, 15.69], [1.53, 9.43, 15.77], [4.34, 8.9, 16.07], [5.61, 10.05, 16.34], [5.61, 12.97, 16.73], [2.81, 9.09, 16.89], [2.81, 13.92, 17.28], [1.53, 12.77, 17.55], [4.34, 13.3, 17.85], [2.49, 15.49, 17.93], [0.22, 10.41, 18.03], [3.02, 10.37, 18.05], [1.64, 11.3, 18.46], [4.45, 10.3, 19.04], [4.45, 13.24, 19.58], [2.81, 7.97, 19.61], [4.34, 8.77, 19.86], [3.02, 14.07, 20.14], [1.64, 11.62, 20.16], [4.45, 11.62, 20.16], [0.22, 14.07, 20.18], [1.53, 8.77, 20.47], [5.61, 7.97, 20.71], [1.64, 13.24, 20.74], [1.66, 10.3, 21.27], [4.46, 11.31, 21.87], [0.25, 10.39, 22.27], [3.04, 10.4, 22.3], [5.32, 7.75, 22.4], [1.52, 13.31, 22.48], [4.34, 12.79, 22.79], [5.61, 13.93, 23.09], [0.07, 9.1, 23.42], [2.8, 13.01, 23.59], [2.83, 10.03, 23.98], [1.54, 8.92, 24.36], [4.42, 9.51, 24.51], [2.51, 11.63, 24.62], [0.17, 14.29, 24.81], [2.96, 14.27, 24.77], [1.6, 15.22, 25.38], [4.36, 14.25, 25.77], [4.59, 9.39, 26.21], [2.75, 11.9, 26.28], [4.2, 12.91, 26.9], [3.4, 10.41, 26.85], [4.12, 7.8, 26.74], [0.68, 9.74, 38.2], [5.33, 8.19, 36.01], [1.57, 8.19, 34.85], [0.63, 9.74, 33.56], [5.3, 8.2, 32.23], [1.54, 8.15, 30.94], [0.55, 9.76, 29.59], [5.41, 8.16, 28.43], [0.68, 12.84, 38.2], [5.33, 11.29, 36.01], [1.57, 11.29, 34.85], [0.63, 12.84, 33.56], [5.27, 11.28, 32.24], [1.48, 11.29, 30.89], [0.53, 12.79, 29.56], [5.05, 11.26, 28.26], [3.49, 11.29, 38.2], [2.52, 9.74, 36.01], [4.38, 9.74, 34.85], [3.44, 11.29, 33.56], [2.49, 9.73, 32.23], [4.37, 9.73, 30.87], [3.35, 11.3, 29.61], [2.41, 9.73, 28.52], [0.68, 0.45, 38.2], [5.33, 14.39, 36.01], [1.57, 14.39, 34.85], [0.63, 0.45, 33.56], [5.3, 14.37, 32.25], [1.5, 14.4, 30.88], [0.6, 0.46, 29.51], [5.19, 14.37, 28.47], [3.49, 14.39, 38.2], [2.52, 12.84, 36.01], [4.38, 12.84, 34.85], [3.44, 14.39, 33.56], [2.48, 12.84, 32.23], [4.36, 12.84, 30.91], [3.38, 14.49, 29.58], [2.41, 12.92, 28.56], [0.68, 3.55, 38.2], [5.33, 2.0, 36.01], [1.57, 2.0, 34.85], [0.63, 3.55, 33.56], [5.28, 2.0, 32.26], [1.51, 1.95, 30.94], [0.51, 3.55, 29.72], [5.2, 2.03, 28.52], [3.49, 2.0, 38.2], [2.52, 0.45, 36.01], [4.38, 0.45, 34.85], [3.44, 2.0, 33.56], [2.49, 0.43, 32.24], [4.37, 0.43, 30.94], [3.39, 1.95, 29.73], [2.49, 0.6, 28.19], [0.68, 6.64, 38.2], [5.33, 5.09, 36.01], [1.57, 5.09, 34.85], [0.63, 6.64, 33.56], [5.29, 5.11, 32.24], [1.56, 5.14, 30.96], [0.69, 6.59, 29.51], [5.27, 5.06, 28.47], [3.49, 5.09, 38.2], [2.52, 3.55, 36.01], [4.38, 3.54, 34.85], [3.44, 5.09, 33.56], [2.46, 3.54, 32.27], [4.3, 3.57, 30.97], [3.41, 5.1, 29.58], [2.35, 3.48, 28.66], [3.49, 8.19, 38.2], [2.52, 6.64, 36.01], [4.38, 6.64, 34.85], [3.44, 8.19, 33.56], [2.52, 6.65, 32.24], [4.38, 6.66, 30.89], [3.42, 8.18, 29.54], [2.66, 6.64, 28.17]], "relaxed_positions_A": [[2.78, 3.97, 7.18], [0.84, 6.24, 6.6], [1.52, 1.29, 6.78], [0.68, 0.01, 7.29], [1.84, 5.33, 7.48], [1.75, 2.57, 7.79], [4.16, 3.57, 8.45], [0.14, 2.8, 8.68], [3.02, 2.41, 8.99], [5.45, 0.0, 8.83], [1.54, 5.55, 9.15], [4.27, 5.07, 9.35], [5.6, 6.18, 9.61], [5.58, 1.43, 9.87], [2.8, 5.23, 10.27], [2.79, 2.24, 10.64], [1.44, 1.18, 10.85], [4.35, 1.65, 11.13], [2.49, 3.85, 11.24], [0.18, 6.54, 11.29], [2.99, 6.52, 11.39], [1.59, 7.45, 11.75], [4.45, 6.43, 12.34], [4.45, 1.63, 12.88], [2.81, 4.09, 12.91], [4.34, 4.9, 13.15], [3.02, 2.45, 13.44], [1.64, 7.74, 13.46], [4.45, 7.74, 13.46], [0.22, 2.45, 13.48], [1.53, 4.9, 13.76], [5.61, 4.09, 14.01], [1.64, 1.63, 14.03], [1.64, 6.43, 14.58], [4.45, 7.43, 15.16], [0.22, 6.5, 15.57], [3.02, 6.54, 15.59], [5.3, 3.87, 15.69], [1.53, 1.69, 15.77], [4.34, 1.16, 16.07], [5.61, 2.3, 16.34], [5.61, 5.22, 16.73], [2.81, 1.35, 16.89], [2.81, 6.17, 17.28], [1.53, 5.03, 17.55], [4.34, 5.56, 17.85], [2.49, 7.74, 17.93], [0.22, 2.66, 18.03], [3.02, 2.63, 18.05], [1.64, 3.56, 18.46], [4.45, 2.56, 19.04], [4.45, 5.5, 19.58], [2.81, 0.22, 19.61], [4.34, 1.03, 19.86], [3.02, 6.32, 20.14], [1.64, 3.87, 20.16], [4.45, 3.87, 20.16], [0.22, 6.32, 20.18], [1.53, 1.03, 20.47], [5.61, 0.22, 20.71], [1.64, 5.5, 20.74], [1.64, 2.56, 21.27], [4.45, 3.56, 21.86], [0.22, 2.63, 22.26], [3.02, 2.67, 22.29], [5.31, 15.49, 22.41], [1.5, 5.52, 22.46], [4.33, 5.03, 22.77], [5.61, 6.18, 23.06], [0.03, 1.35, 23.41], [2.79, 5.23, 23.57], [2.78, 2.29, 23.97], [1.52, 1.17, 24.29], [4.35, 1.73, 24.5], [2.51, 3.87, 24.64], [0.19, 6.52, 24.76], [2.99, 6.56, 24.61], [1.62, 7.39, 25.33], [4.35, 6.51, 25.66], [4.59, 1.64, 26.18], [2.81, 4.09, 26.31], [4.09, 5.19, 26.73], [3.27, 2.48, 26.99], [4.25, 0.06, 26.86], [2.78, 11.72, 7.18], [0.84, 13.99, 6.6], [1.52, 9.03, 6.78], [0.68, 7.75, 7.29], [1.84, 13.07, 7.48], [1.75, 10.31, 7.79], [4.16, 11.32, 8.45], [0.14, 10.54, 8.68], [3.02, 10.15, 8.99], [5.45, 7.74, 8.83], [1.54, 13.3, 9.15], [4.27, 12.81, 9.35], [5.6, 13.92, 9.61], [5.58, 9.18, 9.87], [2.8, 12.98, 10.27], [2.79, 9.98, 10.64], [1.44, 8.93, 10.85], [4.35, 9.4, 11.13], [2.49, 11.59, 11.24], [0.18, 14.29, 11.29], [2.99, 14.26, 11.39], [1.59, 15.2, 11.75], [4.45, 14.17, 12.34], [4.45, 9.37, 12.88], [2.81, 11.84, 12.91], [4.34, 12.64, 13.15], [3.02, 10.2, 13.44], [1.64, 15.49, 13.46], [4.45, 15.49, 13.46], [0.22, 10.2, 13.48], [1.53, 12.64, 13.76], [5.61, 11.84, 14.01], [1.64, 9.37, 14.03], [1.64, 14.17, 14.58], [4.45, 15.17, 15.16], [0.22, 14.24, 15.57], [3.02, 14.28, 15.59], [5.3, 11.62, 15.69], [1.53, 9.43, 15.77], [4.34, 8.9, 16.07], [5.61, 10.05, 16.34], [5.61, 12.97, 16.73], [2.81, 9.09, 16.89], [2.81, 13.92, 17.28], [1.53, 12.77, 17.55], [4.34, 13.3, 17.85], [2.49, 15.49, 17.93], [0.22, 10.41, 18.03], [3.02, 10.37, 18.05], [1.64, 11.3, 18.46], [4.45, 10.3, 19.04], [4.45, 13.24, 19.58], [2.81, 7.97, 19.61], [4.34, 8.77, 19.86], [3.02, 14.07, 20.14], [1.64, 11.62, 20.16], [4.45, 11.62, 20.16], [0.22, 14.07, 20.18], [1.53, 8.77, 20.47], [5.61, 7.97, 20.71], [1.64, 13.24, 20.74], [1.66, 10.3, 21.28], [4.46, 11.31, 21.88], [0.25, 10.39, 22.28], [3.04, 10.4, 22.3], [5.34, 7.75, 22.41], [1.51, 13.31, 22.48], [4.33, 12.79, 22.8], [5.61, 13.93, 23.11], [0.07, 9.1, 23.43], [2.79, 13.0, 23.6], [2.83, 10.04, 24.0], [1.55, 8.92, 24.36], [4.41, 9.51, 24.52], [2.51, 11.63, 24.63], [0.16, 14.29, 24.82], [2.95, 14.26, 24.77], [1.6, 15.22, 25.41], [4.34, 14.21, 25.77], [4.58, 9.41, 26.23], [2.72, 11.88, 26.31], [4.16, 12.88, 26.92], [3.33, 10.37, 26.84], [4.16, 7.81, 26.75], [0.64, 9.74, 38.22], [5.28, 8.19, 36.03], [1.53, 8.19, 34.87], [0.59, 9.74, 33.57], [5.27, 8.2, 32.25], [1.5, 8.15, 30.94], [0.54, 9.77, 29.64], [5.34, 8.17, 28.48], [0.64, 12.84, 38.22], [5.28, 11.29, 36.03], [1.53, 11.29, 34.87], [0.59, 12.84, 33.57], [5.24, 11.29, 32.25], [1.46, 11.32, 30.9], [0.48, 12.8, 29.59], [5.04, 11.25, 28.33], [3.44, 11.29, 38.22], [2.48, 9.74, 36.03], [4.34, 9.74, 34.87], [3.4, 11.29, 33.57], [2.44, 9.74, 32.27], [4.33, 9.75, 30.91], [3.33, 11.3, 29.65], [2.42, 9.73, 28.55], [0.64, 0.45, 38.22], [5.28, 14.39, 36.03], [1.53, 14.39, 34.87], [0.59, 0.45, 33.57], [5.25, 14.38, 32.26], [1.48, 14.41, 30.87], [0.54, 0.46, 29.54], [5.16, 14.37, 28.49], [3.44, 14.39, 38.22], [2.48, 12.84, 36.03], [4.34, 12.84, 34.87], [3.4, 14.39, 33.57], [2.44, 12.85, 32.26], [4.33, 12.83, 30.93], [3.36, 14.47, 29.62], [2.38, 12.9, 28.59], [0.64, 3.54, 38.22], [5.28, 2.0, 36.03], [1.53, 2.0, 34.87], [0.59, 3.54, 33.57], [5.25, 1.99, 32.28], [1.47, 1.96, 30.93], [0.49, 3.55, 29.74], [5.19, 2.05, 28.54], [3.44, 2.0, 38.22], [2.48, 0.45, 36.03], [4.34, 0.45, 34.87], [3.4, 2.0, 33.57], [2.45, 0.44, 32.25], [4.3, 0.43, 30.94], [3.37, 1.96, 29.72], [2.45, 0.54, 28.23], [0.64, 6.64, 38.22], [5.28, 5.09, 36.03], [1.53, 5.09, 34.87], [0.59, 6.64, 33.57], [5.26, 5.1, 32.27], [1.5, 5.12, 30.95], [0.65, 6.61, 29.55], [5.25, 5.07, 28.52], [3.44, 5.09, 38.22], [2.48, 3.55, 36.03], [4.34, 3.54, 34.87], [3.4, 5.09, 33.57], [2.44, 3.54, 32.28], [4.31, 3.56, 30.96], [3.37, 5.08, 29.62], [2.32, 3.48, 28.65], [3.44, 8.19, 38.22], [2.48, 6.64, 36.03], [4.34, 6.64, 34.87], [3.4, 8.19, 33.57], [2.46, 6.65, 32.26], [4.31, 6.65, 30.91], [3.4, 8.19, 29.6], [2.66, 6.65, 28.22]], "largest_force_eV_per_A": 0.068}, "notes_on_the_results": {"warnings": ["Si₃N₄'s bare levels, and so the dipole, are those of its partly filled plane, and may be far from a real surface's. So may the line-up, where the crystals hardly bond.", "Alone, the slab of Si₃N₄ has rearranged, moving an atom of N by 1.2 Å. Its bare levels are that slab's, and the work is measured against it."]}, "run_times": ["structure search with the learned potential PET-MAD and D3 (248 atoms): 1,142 s on 16 vCPUs (AMD EPYC).", "r²SCAN+rVV10 potentials and edges of a bulk crystal in our DFT code (28 atoms): 8 s on 16 vCPUs (AMD EPYC).", "HSE06 band edges of a bulk crystal in our DFT code (28 atoms): 12 s on 16 vCPUs (AMD EPYC).", "r²SCAN+rVV10 relaxation of a slab in our DFT code, 7 runs (80 to 248 atoms): 84 to 1,946 s each on 16 vCPUs (AMD EPYC, Intel Xeon).", "r²SCAN+rVV10 single point of a slab in our DFT code, 7 runs (80 to 248 atoms): 17 to 643 s each on 16 vCPUs (AMD EPYC, Intel Xeon)."]}